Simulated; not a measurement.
{"reaction": "SnCl4 + SiH3N(CH3)2 → Sn(N(CH3)2)Cl3 + SiH3Cl", "what": "Exchange of ligands in the gas: Cl on Sn changes places with N(CH3)2 on the Si of SiH3N(CH3)2.", "about": "One reaction of two uncharged molecules in the gas. The first is a precursor for atomic layer or chemical vapour deposition, a fragment of one or the product of its earlier exchanges, and the other a co-reactant, etchant, by-product or radical that it may meet. Such reactions run where doses overlap, and are only analogues of those on a surface. The reaction was listed by rule, so the same pair may react faster in another way, and its molecules may never have been made. Each is taken as a monomer, though some, such as BH3 and many of Al's, dimerise. Formulas show which atoms are joined, and no multiple bonds.", "method": {"program": "PySCF 2.15.1, in Gaussian basis sets with density fitting. Elements beyond Kr have scalar-relativistic core potentials, and lighter ones no relativity.", "search": "The learned potential OrbMol-v2 searched each molecule's shapes, conformers and spins. It sought the path from random guesses with the bonds half made, and by drawing the free molecules together, and followed each saddle down on both sides. Isomers of one complex are taken to interconvert freely.", "structures": "The lowest few forms of each molecule and the lowest path's saddles were relaxed in ωB97X-D3(BJ), in def2-TZVP with def2-SVP on C and H. So were that path's intermediates, and the reactants' complex and the deepest one where the potential binds them by over 34 kJ/mol, in one whole spin. That functional also gave the harmonic vibrations (by finite differences), the dipoles, the Mayer bond orders and the Hirshfeld charges, whose free atoms are spherical, spin-restricted Hartree–Fock ones.", "energies": "Single points on those structures in def2-TZVPD, with no counterpoise correction. ωB97M-V is the main method, and each molecule has the spin that is lowest in it. Open shells are unrestricted, and so is a singlet saddle, pair's complex or molecule with a partly filled d shell, where ωB97X-D3(BJ) finds that lower. Those states were tested for stability only in that functional, from which the others start. The d⁰ molecules of Cr, Ru and Os were tested too, unless a doubt says otherwise, but are taken as open shells only where all four functionals prefer that by 8 kJ/mol or more, since exact exchange favours it. Other singlet molecules are restricted and untested. r²SCAN has no exact exchange, and usually puts barriers too low. Spin–orbit coupling is left out, but for the levels of free O, OH and halogen atoms, which are from separate first-order PBE0 runs in our DFT code.", "CCSD(T)": "On restricted Hartree–Fock orbitals with a frozen core, in def2-TZVPP, plus MP2's change on going to def2-QZVPP. It isn't extrapolated to a complete basis. Transition metals' outer s and p shells, and the d shells of Ga to Br and In to I, are correlated in these valence bases with no counterpoise correction, which overbinds their saddles and complexes (by up to 26 kJ/mol, or 39%, in a few tests in MP2).", "thermal_terms": "Ideal gases at 1 bar, of rigid rotors with unscaled harmonic vibrations, each in one conformer. The entropy of modes under about 100 cm⁻¹ is damped by Grimme's formula. All the methods share these terms.", "rates": "Transition-state theory from the free reactants over each saddle, with Eckart's tunnelling. That is in series with their meeting, as hard spheres 5 Å across, and with the products' parting, by detailed balance with such a meeting (or for a single product, with its falling apart at kT/h). They're forward rates, in the limit of high pressure, with any complex in a steady state. An error of 10 kJ/mol changes one eightfold at 300 °C. The shared entropies' error can be tenfold too, and isn't in the spread."}, "known_errors": ["Against measurements on small molecules, ωB97M-V missed three of our five marks. Its reaction enthalpies are off by 7 kJ/mol on average (8%) in 27 cases with no transition metal, which passed, and by 20 (24%) in 14 with one, which missed. Its 16 rates of abstraction are off threefold on average, which passed. Its 12 other rates are off twentyfold, and their changes between like cases by 106%, which missed. The worst are its only two of transition metals: Ti(NMe2)4 with NH3 is ten million times too slow, for no known reason, and Fe(CO)4 with H2, which changes spin, 20,000 times too fast. Its 20 activation energies are off by 7 kJ/mol (42%), which missed. In that order CCSD(T), which lacks that Ti case, is off by 6%, 16%, elevenfold, eightfold and 21%. Four more cases have no calculated rate. Nearly all the rates are of silanes and germanes, and none is of Mo, W, Ru, Rh or Ir, nor of an exchange between centres, a silylation, an addition to an oxo or a transfer of O.", "In 47 random cases with a rate, most of them small, a separate search from other random starts gave one over ten times higher in 1 (2%), by 300,000 times, and over ten times lower in 2.", "DFT refines only the potential's lowest saddle for a stage, unless that fails. "], "molecules": {"SnCl4": {"spin": "singlet", "reacting_bonds": ["Sn–Cl 2.28 Å, order 1.04"], "charges_e": ["Sn +0.56"], "dipole_D": 0.02, "symmetry_number": 12}, "SiH3N(CH3)2": {"spin": "singlet", "reacting_bonds": ["Si–N 1.72 Å, order 1.11"], "charges_e": ["Si +0.34"], "dipole_D": 1.06, "symmetry_number": 1}, "Sn(N(CH3)2)Cl3": {"spin": "singlet", "reacting_bonds": ["Sn–N 1.98 Å, order 0.97"], "charges_e": ["Sn +0.58"], "dipole_D": 2.91, "symmetry_number": 1}, "SiH3Cl": {"spin": "singlet", "reacting_bonds": ["Si–Cl 2.05 Å, order 1.13"], "charges_e": ["Si +0.34"], "dipole_D": 1.34, "symmetry_number": 3}}, "reaction_enthalpy_at_298_K_kJ_mol": {"ωB97M-V": 21.7, "PW6B95-D3(BJ)": 23.0, "PBE0-D3(BJ)": 21.1, "r²SCAN-D4": 20.2, "CCSD(T)": 15.1, "range": "7.9 kJ/mol, 39% of their mean size", "signs": "agree"}, "of_which_zero_point_kJ_mol": -0.7, "reaction_entropy_at_298_K_J_mol_K": 2.5, "ωB97M-V_reaction_free_energy_at_1_bar_kJ_mol": {"100 °C": 21.1, "200 °C": 21.4, "300 °C": 21.7, "400 °C": 22.2}, "paths": [{"whole_spin": "singlet", "tries": 192, "path": "The lowest found. A lower one may exist.", "stages": [{"saddle_between": "the reactants' complex and the products' complex, by descents on the potential, whose saddle is like this one", "imaginary_mode_cm-1": "161i", "enthalpy_over_the_free_reactants_at_298_K_kJ_mol": {"ωB97M-V": 27.6, "PW6B95-D3(BJ)": 28.0, "PBE0-D3(BJ)": 25.1, "r²SCAN-D4": 25.8, "CCSD(T)": 22.4, "range": "5.6 kJ/mol, 22% of their mean size", "signs": "agree"}, "of_which_zero_point_kJ_mol": 9.1, "entropy_at_298_K_J_mol_K": -193.7, "parting": ["Sn–Cl 2.60 Å, order 0.50", "Si–N 2.02 Å, order 0.61"], "forming": ["Sn–N 2.10 Å, order 0.64", "Si–Cl 2.30 Å, order 0.69"], "charge_on_the_first_reactants_atoms_e": -0.1, "structure_Å": "Sn 0.00 0.00 0.00; Cl -1.23 1.80 0.84; Cl 1.81 -1.63 -0.90; Cl -0.85 -1.70 1.27; Cl -0.65 0.23 -2.19; C 1.83 1.38 1.95; H 1.31 2.35 1.86; H 1.31 0.76 2.68; H 2.87 1.55 2.29; N 1.88 0.70 0.64; C 2.39 1.62 -0.40; H 3.40 1.96 -0.11; H 2.45 1.10 -1.36; H 1.73 2.50 -0.49; Si 3.10 -0.89 0.85; H 2.41 -1.32 2.09; H 4.16 0.15 1.08; H 3.99 -2.03 0.48"}], "lowest_complexes_found": [{"what": "the reactants' complex", "enthalpy_over_the_free_reactants_at_298_K_kJ_mol": {"ωB97M-V": -48.0, "PW6B95-D3(BJ)": -45.2, "PBE0-D3(BJ)": -44.6, "r²SCAN-D4": -44.5, "range": "3.5 kJ/mol, 8% of their mean size", "signs": "agree"}, "entropy_at_298_K_J_mol_K": -182.9, "parting": ["Sn–Cl 2.33 Å, order 0.90", "Si–N 1.81 Å, order 0.81"], "forming": ["Sn–N 2.34 Å, order 0.44", "Si–Cl 3.20 Å, order 0.06"], "charge_on_the_first_reactants_atoms_e": -0.19}]}], "rates": {"°C": [100, 200, 300, 400], "log10_rate_constant_cm3_per_molecule_and_s": {"ωB97M-V": [-20.4, -19.4, -18.8, -18.2], "PW6B95-D3(BJ)": [-20.5, -19.5, -18.8, -18.3], "PBE0-D3(BJ)": [-20.1, -19.2, -18.5, -18.1], "r²SCAN-D4": [-20.2, -19.2, -18.6, -18.1], "CCSD(T)": [-19.7, -18.9, -18.3, -17.8], "range": [0.8, 0.6, 0.5, 0.5]}, "ωB97M-V_log10_chance_per_collision": [-10.9, -9.9, -9.3, -8.8], "ωB97M-V_limited_at_300_°C_by": "a saddle", "ωB97M-V_tunnelling_factor_at_the_highest_saddle": [1.0, 1.0, 1.0, 1.0]}, "run_times": ["search over shapes, conformers and spins, with the learned potential OrbMol-v2, 4 runs (5 to 13 atoms): 12 to 39 s each on 4 vCPUs (AMD EPYC, Intel Xeon).", "ωB97X-D3(BJ) relaxations and vibrations, and single points in four functionals, in PySCF, 2 runs (5 to 13 atoms): 148 to 1,136 s each on 8 vCPUs (Intel Xeon).", "ωB97X-D3(BJ) relaxations and vibrations, and single points in four functionals, in PySCF, 2 runs (5 to 13 atoms): 37 to 245 s each on 4 vCPUs (AMD EPYC).", "search for a reaction's path, with the learned potential OrbMol-v2, 2 runs (18 atoms): 392 to 843 s each on 16 vCPUs (AMD EPYC).", "ωB97X-D3(BJ) saddle search and vibrations, and single points in four functionals, in PySCF (18 atoms): 1,060 s on 16 vCPUs (Intel Xeon).", "ωB97X-D3(BJ) relaxation of a complex, its vibrations, and single points in four functionals, in PySCF (18 atoms): 1,294 s on 16 vCPUs (Intel Xeon).", "CCSD(T) in a triple-zeta basis, and MP2 in that and a quadruple-zeta one, in PySCF (18 atoms): 7,096 s on 32 vCPUs (AMD EPYC).", "CCSD(T) in a triple-zeta basis, and MP2 in that and a quadruple-zeta one, in PySCF, 2 runs (5 to 13 atoms): 290 to 349 s each on 8 vCPUs (AMD EPYC).", "CCSD(T) in a triple-zeta basis, and MP2 in that and a quadruple-zeta one, in PySCF (13 atoms): 2,551 s on 16 vCPUs (AMD EPYC).", "CCSD(T) in a triple-zeta basis, and MP2 in that and a quadruple-zeta one, in PySCF (5 atoms): 24 s on 4 vCPUs (AMD EPYC)."]}